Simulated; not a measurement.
{"formula": "Bi11Sb", "space_group": "Cm", "property": "orbital make-up of the electronic states", "method": {"name": "r²SCAN+rVV10, with Löwdin's projections of the states", "program": "our DFT code", "known_error": "In our tests on 61 crystals, our DFT code and VASP agreed within 0.05 eV on a centre and 1 point on a share nine times in ten, but another choice of orbitals often changes a share by 10 to 60% of itself, and typically moves a centre by 0.1 eV, or by 0.3 for an early metal's d and 0.7 for a metal's p."}, "notes": ["Our DFT code projects the states on free atoms' orbitals, made orthogonal by Löwdin's method, and our own script averages over energy, so counts and shares are approximate.", "A shell's centre is the mean energy of the middle 80% of its filled states, over all its element's atoms, and its marks are the means around their 10% and 90% points. Its count includes its share of the bonds, so a formally empty shell has one too.", "Energies are from the Fermi level, and states are counted down to −17 eV. A shell may have gaps between its marks, so its centre is a mean and needn't be a level. Weight in a distant band can pull a mark far out, and the centre too.", "Densities of states are of both spins, and are converged to about 5%, except beside narrow peaks and in dips. Those at the Fermi level are averaged over about 0.1 eV, so beside a steep edge they take in its tail.", "The rest of the states lies in shells that aren't named, such as most elements' outer s, or in no orbital, as between the atoms.", "These states are calculated without spin–orbit coupling, which would split Bi 6p and Sb 5p."], "structure": {"cell": {"a": 7.796, "b": 13.516, "c": 8.413, "beta": 108.07}, "sites": [["Bi", "2a", 0, 0, 0], ["Bi", "2a", 0.241, 0, 0.6989], ["Bi", "2a", 0.5072, 0, 0.4966], ["Bi", "4b", 0.0036, 0.1657, 0.4954], ["Bi", "4b", 0.0097, 0.3365, 1.0012], ["Bi", "4b", 0.2393, 0.3322, 0.6989], ["Bi", "4b", 0.2403, 0.1665, 0.2012], ["Sb", "2a", 0.7399, 0, 0.197]], "relaxed_in": "r²SCAN+rVV10", "starting_structure": "a guess, made by putting other elements into another crystal's structure, and relaxing or resizing it with learned potentials"}, "values": {"filled_shells": {"Bi 6s": {"electrons_per_atom": 1.9, "centre_eV": -10.93, "lower_mark_eV": -12.8, "upper_mark_eV": -6.6}, "Bi 6p": {"electrons_per_atom": 3.1, "centre_eV": -2.69, "lower_mark_eV": -7.1, "upper_mark_eV": -1.0}, "Sb 5s": {"electrons_per_atom": 1.8, "centre_eV": -9.15, "lower_mark_eV": -11.9, "upper_mark_eV": -5.0}, "Sb 5p": {"electrons_per_atom": 3.2, "centre_eV": -2.8, "lower_mark_eV": -7.0, "upper_mark_eV": -1.0}}, "states_at_the_fermi_level_per_eV_per_atom": 0.057, "mean_states_per_eV_per_atom_in_ranges_from_the_fermi_level": {"−1.5 to 0 eV": 0.48, "−0.3 to 0 eV": 0.11, "0 to 0.3 eV": 0.074, "0 to 1.5 eV": 0.5}, "shares_at_the_fermi_level_percent": {"Bi 6p": 77, "Bi 6s": 12, "Sb 5p": 7, "Sb 5s": 1, "the rest": 3}, "states_at_the_fermi_level_per_eV_per_atom_of_its_element": {"Bi 6s": 0.008, "Bi 6p": 0.048, "Sb 5s": 0.009, "Sb 5p": 0.047}}, "ground_state": {"method": "r²SCAN+rVV10", "program": "our DFT code", "energy_above_hull_meV_per_atom": 4, "magnetic_order": "none"}, "notes_on_the_results": {"notes": ["Within 1.5 eV of the Fermi level the density of states, per eV and atom and averaged over about 0.1 eV, is highest (0.83) at the lower end of that range. Within 1.5 eV of the Fermi level it is lowest (0.042) at +0.05 eV."]}, "run_times": {"this_property": ["Our DFT code, r²SCAN+rVV10 single point with density of states (12 atoms, 100 k-points, 900-point k-mesh for the density of states): 2.6 min on 16 vCPUs (AMD EPYC)."]}}